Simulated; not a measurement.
{"material": "amorphous Y₄₅Si₃₃Al₂₂ oxide", "family": "silicate, aluminate and oxynitride glasses", "design": {"Al": 22, "Mg": 0, "Sr": 0, "La": 0, "Y": 45, "Sc": 0, "Ta": 0, "Ti": 0, "nitrogen": 0}, "nominal_atomic_percent": {"Y": 16.89, "Si": 12.38, "Al": 8.26, "O": 62.48}, "method": "One small cell of this glass, which a learned potential quenched from the melt. r²SCAN in the DFT code relaxed the atoms without spin, in a cell whose volume the potential had set, and HSE06 was run on the result. A gap lies between a cell's highest filled and lowest empty levels at Γ, so tail and defect states count. The formation energy is from the elements' crystals and O₂ and N₂ molecules, with no correction. The quench is many orders of magnitude faster than any real melt's, and the glass has no hydrogen or pores, so a deposited film may be denser or lighter. This composition may crystallise or unmix when it is really melted.", "check_against_measurements": "None of these values has been checked against measurements.", "atoms_in_the_cell": {"Al": 7, "O": 50, "Si": 10, "Y": 13}, "shows_crystalline_order": false, "formation_energy_ev_per_atom": -3.322, "r2scan_gap_ev": 4.592, "hse06_gap_ev": 5.634, "relaxation": {"converged": true, "steps": 6, "energy_change_ev": -0.124, "largest_force_left_ev_per_angstrom": 0.037}, "structure_from_the_learned_potential": {"cubic_cell_side_angstrom": 10.171, "positions_angstrom": {"Al": [[1.983, 0.455, 7.652], [5.467, 2.238, 8.033], [10.061, 7.231, 0.094], [5.853, 5.674, 4.288], [3.424, 1.288, 0.588], [2.438, 3.128, 2.552], [2.25, 6.462, 9.408]], "O": [[7.705, 8.68, 1.679], [0.013, 1.694, 5.65], [7.628, 0.972, 5.584], [4.692, 3.666, 7.445], [4.232, 7.882, 7.59], [6.297, 4.871, 10.09], [6.732, 0.084, 10.115], [6.502, 1.676, 2.457], [0.779, 3.178, 8.557], [1.7, 6.638, 5.201], [8.602, 4.043, 9.216], [5.356, 2.017, 4.768], [2.137, 5.59, 7.634], [4.061, 2.228, 2.317], [5.496, 9.582, 4.731], [8.282, 7.977, 6.401], [5.615, 4.194, 3.273], [1.026, 7.668, 8.978], [1.002, 5.735, 0.37], [0.579, 3.391, 2.596], [4.791, 2.084, 9.715], [3.091, 7.561, 0.629], [5.345, 0.699, 7.076], [2.956, 4.863, 2.488], [9.767, 5.92, 6.701], [4.707, 6.19, 5.468], [1.142, 4.052, 5.706], [2.375, 1.942, 6.774], [2.249, 2.281, 4.119], [0.289, 0.342, 8.098], [9.162, 1.706, 0.304], [1.885, 10.072, 1.408], [9.149, 0.497, 3.401], [2.989, 0.495, 9.088], [6.0, 6.767, 2.847], [3.013, 8.226, 3.107], [2.264, 2.671, 0.722], [7.132, 2.228, 8.33], [8.485, 6.373, 0.103], [7.446, 5.782, 5.084], [8.383, 4.207, 1.875], [3.674, 5.393, 9.547], [1.995, 9.281, 6.52], [6.267, 7.789, 9.688], [8.609, 3.049, 4.254], [0.011, 7.746, 1.808], [7.34, 5.843, 7.76], [4.292, 9.818, 1.195], [8.983, 8.757, 9.652], [9.719, 5.532, 3.607]], "Si": [[1.177, 5.552, 6.303], [7.662, 5.324, 9.333], [2.96, 8.88, 1.611], [8.193, 6.384, 6.389], [1.515, 2.481, 5.503], [9.352, 3.996, 3.173], [5.977, 0.73, 5.562], [5.374, 2.582, 3.239], [7.436, 8.787, 0.026], [8.885, 1.477, 4.624]], "Y": [[4.852, 9.407, 8.923], [9.845, 10.112, 1.412], [9.22, 2.082, 7.982], [4.956, 5.838, 7.667], [1.499, 6.412, 2.921], [7.099, 2.475, 0.383], [8.164, 6.561, 2.393], [6.015, 9.673, 2.584], [4.664, 5.676, 1.329], [3.533, 8.11, 5.488], [10.164, 8.566, 7.329], [0.164, 3.647, 0.386], [2.851, 3.418, 8.662]]}}, "structure_relaxed_by_dft": {"cubic_cell_side_angstrom": 10.171, "positions_angstrom": {"Al": [[1.947, 0.456, 7.65], [5.493, 2.266, 8.023], [10.054, 7.228, 0.092], [5.828, 5.669, 4.3], [3.396, 1.273, 0.555], [2.45, 3.129, 2.55], [2.225, 6.444, 9.405]], "O": [[7.699, 8.672, 1.71], [0.02, 1.712, 5.642], [7.635, 1.0, 5.576], [4.718, 3.686, 7.434], [4.258, 7.92, 7.58], [6.29, 4.851, 10.082], [6.728, 0.081, 0.001], [6.508, 1.669, 2.482], [0.786, 3.204, 8.554], [1.678, 6.661, 5.224], [8.596, 4.01, 9.245], [5.348, 2.057, 4.789], [2.118, 5.585, 7.634], [4.078, 2.244, 2.316], [5.519, 9.605, 4.724], [8.288, 7.935, 6.408], [5.621, 4.195, 3.271], [1.018, 7.668, 8.976], [0.989, 5.743, 0.386], [0.613, 3.474, 2.611], [4.765, 2.057, 9.678], [3.05, 7.529, 0.676], [5.356, 0.723, 7.062], [2.988, 4.864, 2.474], [9.759, 5.852, 6.683], [4.675, 6.203, 5.463], [1.221, 4.057, 5.647], [2.371, 1.936, 6.769], [2.249, 2.224, 4.092], [0.241, 0.351, 8.056], [9.186, 1.681, 0.341], [1.867, 10.058, 1.385], [9.171, 0.494, 3.424], [2.949, 0.462, 9.083], [5.99, 6.754, 2.853], [3.006, 8.257, 3.127], [2.263, 2.668, 0.721], [7.15, 2.194, 8.351], [8.48, 6.355, 0.114], [7.404, 5.731, 5.129], [8.409, 4.237, 1.88], [3.676, 5.41, 9.517], [1.978, 9.283, 6.521], [6.231, 7.809, 9.724], [8.619, 3.055, 4.22], [0.008, 7.74, 1.811], [7.348, 5.832, 7.793], [4.273, 9.808, 1.181], [8.962, 8.745, 9.674], [9.702, 5.562, 3.632]], "Si": [[1.176, 5.537, 6.298], [7.668, 5.293, 9.355], [2.944, 8.873, 1.619], [8.198, 6.347, 6.4], [1.539, 2.466, 5.479], [9.374, 4.028, 3.176], [5.978, 0.758, 5.55], [5.381, 2.588, 3.25], [7.424, 8.783, 0.055], [8.893, 1.497, 4.615]], "Y": [[4.868, 9.455, 8.905], [9.841, 10.084, 1.449], [9.247, 2.128, 7.933], [4.985, 5.859, 7.653], [1.508, 6.39, 2.909], [7.141, 2.444, 0.374], [8.17, 6.555, 2.386], [6.001, 9.685, 2.559], [4.667, 5.673, 1.301], [3.515, 8.132, 5.49], [0.005, 8.562, 7.308], [0.172, 3.641, 0.396], [2.864, 3.432, 8.636]]}}, "run_times": ["a learned potential's quench at 7 K/ps in LAMMPS, 4 melts to a run, 4 runs (397 to 400 atoms): 3,165 to 3,551 s each on 4 vCPUs (AMD EPYC).", "a learned potential's quench of 6 small cells in LAMMPS (80 atoms): 205 s on 4 vCPUs (AMD EPYC).", "r²SCAN relaxation, 6 runs (80 atoms): 21 to 64 s each on 16 vCPUs (AMD EPYC).", "r²SCAN single point, 6 runs (80 atoms): 6 to 15 s each on 16 vCPUs (AMD EPYC, Intel Xeon).", "HSE06 single point, 6 runs (80 atoms): 12 to 57 s each on 16 vCPUs (AMD EPYC, Intel Xeon)."]}